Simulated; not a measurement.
{"series": "Competing phases: a (001) superlattice of perovskite BaTiO₃ and BaSnO₃, stress-free", "what_changes": "the number of planes of each", "about": "These values are gathered from the members' own records, and the series may have further members that aren't given here. A pair of members is compared in the methods that have both. The methods disagree on it if two put it in opposite orders, each by more than any stated margin, and it's otherwise too close to tell if one is within that margin. Signs are counted likewise. A percentage is null where the mean size is within the margin. Agreement between methods doesn't show that they're right.", "quantities": [{"quantity": "its energy over the compounds into which it could split, in meV per formula unit", "methods_and_checks": ["DFT in VASP at 0 K, in small ordered cells, from structures that the learned potential PET-MAD proposed. Each functional has its own relaxations, but for HSE06, which is on the r²SCAN+rVV10 structures. For such cells it has no check against measurements."], "members": [{"member": "3 and 1", "r²SCAN+rVV10": 6.1, "PBEsol": 9.1, "LDA": 14.8, "HSE06": 5.9}, {"member": "1 and 1", "r²SCAN+rVV10": -1.3, "PBEsol": 1.1, "LDA": 7.2, "HSE06": -4.8}, {"member": "2 and 2", "r²SCAN+rVV10": 6.3, "PBEsol": 10.0, "LDA": 17.2, "HSE06": 6.0}], "agreement": {"margin": 1.5, "all methods": {"on_each_member's_sign": {"agree": 2, "disagree": 1}, "on_each_pair's_order": {"agree": 2, "disagree": 0, "too_close_to_tell": 1}}, "PBEsol against r²SCAN+rVV10": {"on_each_member's_sign": {"agree": 2, "disagree": 0, "too_close_to_tell": 1}, "on_each_pair's_order": {"agree": 2, "disagree": 0, "too_close_to_tell": 1}, "mean_difference": 3.03, "mean_absolute_difference_as_percent_of_the_mean_size": 66.4, "mean_absolute_difference_in_changes_between_members_as_percent_of_their_mean_size": 17.1}, "LDA against r²SCAN+rVV10": {"on_each_member's_sign": {"agree": 2, "disagree": 0, "too_close_to_tell": 1}, "on_each_pair's_order": {"agree": 2, "disagree": 0, "too_close_to_tell": 1}, "mean_difference": 9.37, "mean_absolute_difference_as_percent_of_the_mean_size": 205.1, "mean_absolute_difference_in_changes_between_members_as_percent_of_their_mean_size": 31.6}, "HSE06 against r²SCAN+rVV10": {"on_each_member's_sign": {"agree": 2, "disagree": 0, "too_close_to_tell": 1}, "on_each_pair's_order": {"agree": 2, "disagree": 0, "too_close_to_tell": 1}, "mean_difference": -1.33, "mean_absolute_difference_as_percent_of_the_mean_size": 29.2, "mean_absolute_difference_in_changes_between_members_as_percent_of_their_mean_size": 43.4}}}]}